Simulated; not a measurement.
{"formula": "K2PbP2O7", "space_group": "P-1", "property": "band gap", "method": {"name": "HSE06, without phonons or spin–orbit coupling, but for the values that name the coupling", "program": "dft", "known_error": "In our tests on 56 compounds of Tl, Pb or Bi, HSE06 without spin–orbit coupling missed the measured gap by 0.5 eV on average, and was usually too wide."}, "notes": ["HSE06's band edges were sought on its k-mesh, at points where the ground state's bands lie at or near their edges, and where its own levels pointed to a narrower gap. So a place that symmetry doesn't fix is usually taken from those bands, and is only rough.", "The change that spin–orbit coupling makes to the gap is from HSE06 made self-consistent with it.", "In our tests on 16 gaps under 4 eV, HSE06 with the coupling was 0.2 eV narrower than measured on average, and it can be 1 eV narrower in an ionic crystal.", "Coordinates of k are in the reciprocal axes of the conventional cell."], "structure": {"cell": {"a": 5.646, "b": 6.928, "c": 10.053, "alpha": 103.23, "beta": 98.32, "gamma": 105.92}, "sites": [["K", "2i", 0.112, 0.2655, 0.0047], ["K", "2i", 0.329, 0.5925, 0.7672], ["Pb", "2i", 0.139, 0.1442, 0.378], ["P", "2i", 0.2742, 0.6722, 0.3732], ["P", "2i", 0.4834, 0.8877, 0.176], ["O", "2i", 0.0565, 0.7601, 0.3529], ["O", "2i", 0.2015, 0.4477, 0.279], ["O", "2i", 0.2461, 0.9851, 0.817], ["O", "2i", 0.3086, 0.0239, 0.1844], ["O", "2i", 0.3771, 0.6915, 0.0541], ["O", "2i", 0.3857, 0.6955, 0.5244], ["O", "2i", 0.4962, 0.1868, 0.6802]], "relaxed_in": "r²SCAN", "starting_structure": "a guess, made by putting other elements into another crystal's structure, and relaxing or resizing it with learned potentials"}, "values": {"band_gap_eV": 5.73, "gap_type": "indirect, but nearly direct", "valence_top_at": "zone-boundary point k = (0.5, −0.5, 0.5)", "conduction_bottom_at": "zone-boundary point k = (0.5, −0.5, 0)", "least_direct_gap_eV": 5.75, "least_direct_gap_at": "near k = (0.47, −0.47, 0.03)", "band_gap_with_spin_orbit_eV": 5.26, "gap_type_with_spin_orbit": "indirect", "least_direct_gap_with_spin_orbit_eV": 5.33}, "ground_state": {"method": "r²SCAN", "program": "dft", "energy_above_hull_meV_per_atom": 0, "band_gap_eV": 4.86, "band_gap_with_spin_orbit_eV": 4.42, "magnetic_order": "none"}, "run_times": {"this_property": ["HSE06 single point with band energies, 2 runs (24 atoms, 18 k-points): 26 s (bands at 8 k-points) and 37 s (bands at 5 k-points) on 16 vCPUs (Intel Xeon).", "HSE06+SOC single point with band energies (24 atoms, 18 k-points, bands at 5 k-points): 4.0 min on 32 vCPUs (Intel Xeon).", "Together these used 2.4 vCPU-hours."]}}